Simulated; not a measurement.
{"title": "Ordered monolayers of R–PO(OH)₂ (R = phenyl) on bare rutile SnO₂(110)", "method": "Plane-wave PAW DFT in VASP 6.6.1, at 0 K with no vibrations. rev-vdW-DF2 relaxed the structures, and r²SCAN+rVV10, optB88-vdW and BEEF-vdW are single points on those. The three vdW-DFs use VASP's recommended PAW datasets at 500 eV, and r²SCAN+rVV10 harder ones at 600 eV. The single points have real-space projectors, a dipole correction and on a metal a finer mesh of k-points than the relaxations. Smearing is Gaussian, of 0.15 eV on a metal and otherwise 0.03, and energies are extrapolated to none. At each density, rigid molecules with extended chains were packed from random starts, the learned potential PET-MAD-S with D3 relaxed and varied the best of those, and DFT relaxed the lowest few. The free molecule is the lowest of up to four conformers, with its chain extended. A second search on the potential began from the lowest arrangements of the heads and their protons that it had found with ethyl tails.", "known_errors": "This kind of calculation missed our marks against measured monolayers, each of which was compared at its measured density, or else at the one with the lowest energy per molecule. For 33 layers the change of work function was off by 0.5 to 0.6 eV (69 to 87%, by the functional), mostly too negative, which is about as poor as guessing one value. Only 8 of those were measured from a clean face, and there rev-vdW-DF2 was off by 0.4 eV (56%). The tilts of 22 were off by 23° (109%), mostly too large. The thicknesses of 13 were off by 18%, and the densities of 18 by 19%, both mostly too small. The energies are unchecked. A second, harder search of 55 random layers found a packing over 0.1 eV lower for 3 of them, by up to 0.3 eV (16%). It moved their changes of work function, which depend strongly on the packing, by about 0.14 eV (12%) on average, and by up to 1.6 eV. Finer k-points moved 16 layers' energies by at most 0.02 eV (0.3% on average). The layer is a perfect crystal with at most three molecules in its cell, on a flat face. So small a cell can space the heads unevenly, which overstates a layer's crowding. A real layer has disordered chains, domains and pinholes, and may rebuild the face, as thiolates do on Cu, Ag and Au by binding adatoms. The search started from the stated form of the head, with acidic protons free to move, so another form may be lower. No barrier to forming the layer, or to its falling apart, was calculated. The energies leave out the entropy that a gas loses on binding, and any solvent, so they don't by themselves say which density forms. ", "face": {"name": "bare rutile SnO₂(110)", "made": "The slab was cut from the bulk crystal, with 4 trilayers, of which the lowest 2 are held. Its back is bare and relaxed. It keeps the lattice constants of r²SCAN+rVV10, and was relaxed again in each layer's own cell.", "caveat": "Binding on this face changes with the number of layers. On the bare slab, split water is bound about 0.1 eV (6%) more weakly than with five or six."}, "molecule": {"formula": "C₆H₇O₃P", "smiles": "OP(=O)(O)c1ccccc1", "R": "phenyl"}, "equation": "R–PO(OH)₂ → RPO₃H* + H*", "notation": "* marks what is on the face, and a negative energy is downhill from the clean face and the gas. The H* is on one of the face's anions. A tilt is from the face's normal, and the thickness runs from the clean face's highest atom to each molecule's highest, both other than H, and is averaged over the cell's molecules. The change of work function is that of the vacuum level over the face, against that under the slab. It leaves out band bending.", "layers": [{"molecules_per_nm²": 4.66, "area_per_molecule_Å²": 21.5, "molecules_in_the_cell": 2, "k_points": "3×3", "energy_of_the_equation_per_molecule_eV": {"rev-vdW-DF2": -2.74, "r²SCAN+rVV10": -3.09, "optB88-vdW": -3.01, "BEEF-vdW": -2.11}, "energy_per_area_in_rev-vdW-DF2_eV_per_nm²": -12.8, "change_of_work_function_eV": {"rev-vdW-DF2": -2.41, "r²SCAN+rVV10": -2.47, "optB88-vdW": -2.41, "BEEF-vdW": -2.35}, "tilt_of_each_tail_degrees": [13, 15], "thickness_Å": 6.5, "each_molecule's_bonds_to_the_face_Å": ["none", "O–Sn 2.11, O–Sn 2.18"], "packings_relaxed_with_the_potential": 476, "DFT's_other_packings_above_it_eV_per_molecule": [0.0, 0.0], "notes_on_the_results": {"doubts": ["Not every molecule has a bond to the face, going by distances.", "Protons moved as it relaxed. In each cell the molecules have given 1 to the face, where by the equation they give 2. The values are of the relaxed structure."]}}, {"molecules_per_nm²": 3.11, "area_per_molecule_Å²": 32.2, "molecules_in_the_cell": 2, "k_points": "2×3", "energy_of_the_equation_per_molecule_eV": {"rev-vdW-DF2": -3.5, "r²SCAN+rVV10": -3.97, "optB88-vdW": -3.75, "BEEF-vdW": -2.93}, "energy_per_area_in_rev-vdW-DF2_eV_per_nm²": -10.9, "change_of_work_function_eV": {"rev-vdW-DF2": -1.78, "r²SCAN+rVV10": -1.83, "optB88-vdW": -1.78, "BEEF-vdW": -1.72}, "tilt_of_each_tail_degrees": [30, 45], "thickness_Å": 5.4, "each_molecule's_bonds_to_the_face_Å": ["O–Sn 2.09, O–Sn 2.12", "O–Sn 2.08"], "packings_relaxed_with_the_potential": 479, "DFT's_other_packings_above_it_eV_per_molecule": [0.02, 0.03], "doubts": ["Some of these results are doubtful; see the notes after them."], "notes_on_the_results": {"doubts": ["A proton has passed between the cell's heads, which hold 0 and 2 acidic H, so the equation gives only their average form."]}}, {"molecules_per_nm²": 2.33, "area_per_molecule_Å²": 42.9, "molecules_in_the_cell": 1, "k_points": "3×3", "energy_of_the_equation_per_molecule_eV": {"rev-vdW-DF2": -3.9, "r²SCAN+rVV10": -4.49, "optB88-vdW": -4.1, "BEEF-vdW": -3.26}, "energy_per_area_in_rev-vdW-DF2_eV_per_nm²": -9.1, "change_of_work_function_eV": {"rev-vdW-DF2": -1.41, "r²SCAN+rVV10": -1.44, "optB88-vdW": -1.41, "BEEF-vdW": -1.31}, "tilt_of_each_tail_degrees": [29], "thickness_Å": 5.4, "each_molecule's_bonds_to_the_face_Å": ["O–Sn 2.07, O–Sn 2.07"], "packings_relaxed_with_the_potential": 220, "DFT's_other_packings_above_it_eV_per_molecule": [0.0, 0.03], "notes_on_the_results": {"doubts": ["Protons moved as it relaxed. In each cell the molecules have given 2 to the face, where by the equation they give 1. The values are of the relaxed structure."]}}], "between_the_densities": {"molecules_per_nm²_with_the_lowest_energy_per_molecule": {"rev-vdW-DF2": 2.33, "r²SCAN+rVV10": 2.33, "optB88-vdW": 2.33, "BEEF-vdW": 2.33}, "one_density_is_within_0.05_eV_of_the_lowest_in_every_method": true, "energy_of_each_added_molecule_eV": {"from 2.33 to 3.11 per nm²": {"rev-vdW-DF2": -2.3, "r²SCAN+rVV10": -2.4, "optB88-vdW": -2.7, "BEEF-vdW": -1.9}, "from 3.11 to 4.66 per nm²": {"rev-vdW-DF2": -1.2, "r²SCAN+rVV10": -1.3, "optB88-vdW": -1.5, "BEEF-vdW": -0.5}}, "note": "An added molecule's energy is a small difference between two layers, which magnifies their errors several times."}, "structure_of_one_layer": {"molecules_per_nm²": 3.11, "cell_Å": [[7.864, 5.499, 0.0], [-3.845, 5.499, 0.0], [0.0, 0.0, 42.0]], "atoms_Å": ["O 5.94 8.25 1.00 held", "Sn 7.86 5.50 2.57 held", "Sn -0.61 3.67 2.16 held", "O 0.59 1.94 2.29 held", "O -1.82 5.39 2.29 held", "O 5.94 8.25 3.62 held", "O 7.86 5.50 4.56 held", "Sn 5.94 8.25 5.63 held", "Sn 1.31 0.92 5.90 held", "O -1.37 4.74 5.74 held", "O 0.14 2.59 5.75 held", "O 7.86 5.50 7.17 held", "O 5.95 8.24 7.78", "Sn 7.86 5.49 9.24", "Sn -0.61 3.66 9.11", "O 0.57 1.97 9.22", "O -1.79 5.35 9.20", "O 5.93 8.24 10.45", "O 4.00 10.94 11.30", "Sn 5.95 8.24 12.53", "Sn 1.33 0.89 12.53", "O -1.35 4.72 12.43", "O 0.16 2.56 12.45", "O 7.95 5.47 13.94", "O 0.70 4.58 1.00 held", "Sn 2.62 1.83 2.57 held", "Sn 2.01 5.50 2.16 held", "O 3.22 3.77 2.29 held", "O 0.80 7.23 2.29 held", "O 0.70 4.58 3.62 held", "O 2.62 1.83 4.56 held", "Sn 0.70 4.58 5.63 held", "Sn 3.93 2.75 5.90 held", "O 1.25 6.58 5.74 held", "O 2.76 4.42 5.75 held", "O 2.62 1.83 7.17 held", "O 0.70 4.57 7.77", "Sn 2.63 1.83 9.25", "Sn 2.02 5.49 9.10", "O 3.19 3.81 9.19", "O 0.84 7.18 9.16", "O 0.71 4.59 10.44", "O -1.15 7.33 11.31", "Sn 0.70 4.56 12.52", "Sn 3.96 2.76 12.69", "O 1.26 6.54 12.69", "O 2.75 4.42 12.59", "O 2.63 1.73 13.95", "O 3.32 6.41 1.00 held", "Sn 5.24 3.67 2.57 held", "Sn 4.63 7.33 2.16 held", "O 5.84 5.60 2.29 held", "O 3.42 9.06 2.29 held", "O 3.32 6.41 3.62 held", "O 5.24 3.67 4.56 held", "Sn 3.32 6.42 5.63 held", "Sn 6.55 4.58 5.90 held", "O 3.87 8.41 5.74 held", "O 5.38 6.25 5.75 held", "O 5.24 3.67 7.17 held", "O 3.33 6.41 7.78", "Sn 5.25 3.66 9.25", "Sn 4.63 7.32 9.11", "O 5.81 5.64 9.19", "O 3.45 9.01 9.17", "O 3.31 6.42 10.47", "O 1.41 9.13 11.30", "Sn 3.33 6.40 12.56", "Sn 6.53 4.57 12.66", "O 3.90 8.39 12.64", "O 5.39 6.27 12.57", "O 5.23 3.71 13.97", "O 0.55 1.96 15.54", "P -0.33 3.20 15.35", "O -1.66 2.89 14.61", "O 0.49 4.35 14.63", "C -0.75 3.90 16.95", "C 0.10 3.67 18.04", "C -0.14 4.32 19.25", "C -1.22 5.20 19.37", "C -2.06 5.43 18.28", "C -1.84 4.77 17.07", "H 1.15 5.48 15.63", "H 0.95 3.00 17.92", "H 0.53 4.14 20.10", "H -1.39 5.72 20.31", "H -2.90 6.12 18.37", "H -2.50 4.94 16.22", "O 1.50 6.17 16.29", "P 2.86 6.88 15.93", "O 2.61 8.41 15.93", "O 3.43 6.30 14.64", "C 4.05 6.60 17.24", "C 5.09 5.69 17.02", "C 6.04 5.48 18.01", "C 5.96 6.18 19.21", "C 4.92 7.09 19.43", "C 3.96 7.30 18.45", "H 5.85 3.25 15.08", "H 5.15 5.16 16.07", "H 6.85 4.77 17.83", "H 6.72 6.02 19.99", "H 4.87 7.64 20.37", "H 3.15 8.01 18.61", "H 7.83 6.13 14.70", "H 2.06 2.04 14.73"]}, "run_times": ["rev-vdW-DF2 relaxation of a molecule in VASP, with the learned potential PET-MAD-S choosing the steps, 2 runs (17 atoms): 363 to 450 s each on 32 vCPUs (AMD EPYC, Intel Xeon).", "single points of a molecule in VASP, in rev-vdW-DF2, optB88-vdW, BEEF-vdW (17 atoms): 207 s on 32 vCPUs (Intel Xeon).", "single points of a molecule in VASP, in r²SCAN+rVV10 (17 atoms): 248 s on 32 vCPUs (AMD EPYC).", "search over packings with the learned potential PET-MAD-S and D3, 20 runs (74 to 106 atoms): 797 to 1,959 s each on 32 vCPUs (AMD EPYC, Intel Xeon).", "rev-vdW-DF2 relaxation in VASP, with the learned potential PET-MAD-S choosing the steps, 12 runs (65 to 106 atoms): 635 to 1,656 s each on 32 vCPUs (AMD EPYC, Intel Xeon).", "rev-vdW-DF2 relaxation in VASP, with the learned potential PET-MAD-S choosing the steps, 4 runs (48 atoms): 710 to 929 s each on 16 vCPUs (AMD EPYC, Intel Xeon).", "single points in VASP, in rev-vdW-DF2, optB88-vdW, BEEF-vdW, 4 runs (65 to 106 atoms): 1,067 to 1,926 s each on 32 vCPUs (AMD EPYC).", "single points in VASP, in r²SCAN+rVV10, 5 runs (48 to 106 atoms): 1,171 to 2,704 s each on 32 vCPUs (AMD EPYC).", "single points in VASP, in rev-vdW-DF2, with spin, 3 runs (65 to 106 atoms): 547 to 844 s each on 32 vCPUs (AMD EPYC).", "single points in VASP, in rev-vdW-DF2, optB88-vdW, BEEF-vdW (48 atoms): 855 s on 16 vCPUs (Intel Xeon).", "search over packings with the learned potential PET-MAD-S and D3, 10 runs (61 to 65 atoms): 212 to 583 s each on 16 vCPUs (AMD EPYC, Intel Xeon)."]}